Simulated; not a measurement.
{"title": "Diffusion of P through WSi₂, as an interstitial", "series": ["Light impurities in WSi₂, between the sites", "P in silicides, between the sites"], "method": "Plane-wave PAW DFT in VASP 6.6.1, in a neutral periodic cell of the ideal crystal, of fixed size, with no spin–orbit coupling. The supercells have no spin, though PBEsol tested the guest's main structures for a moment. The learned potentials PET-OMat-S 1.0 and PET-MAD-S 1.6 proposed structures and shaped the optimiser's steps, and give none of the values. r²SCAN relaxed them with quicker settings: a coarse 2×2×2 k-mesh, a smearing of 0.2 eV, a cutoff of 400 eV, and softer PAW datasets, some with fewer semicore shells. Those also gave the guest's force constants, by central differences with the host held still. Its final energies are single points at 500 eV, with the recommended or harder datasets, on a 4×4×4 mesh in the coarse mesh's density (Harris's energy), extrapolated from a smearing of 0.1 eV to none. For those each structure was given any symmetry that it had within 0.1 Å, and stretched to those datasets' lattice, which was relaxed at 800 eV. r²SCAN+rVV10, PBEsol and RPBE gave single points at those structures on the coarse mesh, stretched to each one's own lattice (for r²SCAN+rVV10 only to first order, by the pressure), and take r²SCAN's correction for the mesh and its force constants. Each relaxed its own gases and elements.", "search": "Between them the potentials found 13 forms and tried 86 paths. r²SCAN's runs on those that could matter numbered 25 for single points, 2 for relaxations and 5 for searches for saddles. Each new saddle that converged was followed down to its ends. Twenty random cases were searched again, harder and from another seed but with the same potentials. They gave no path that was over 0.02 eV (1%) lower. The guest may push out a host atom that stays near, but the crystal has no other defect. In a real film, grain boundaries are often much faster than the lattice.", "definitions": "A migration barrier is the highest saddle of the lowest path found on which the guest can travel without end in those directions, over its lowest form. Directions are on the conventional cell's three axes. The diffusivity is a lone interstitial's, from harmonic transition-state theory for each hop found, summed over the crystal's network of them. It counts only the guest's own vibrations, and leaves out the host's, tunnelling, recrossing, expansion, melting and changes of phase. The theory fails where a barrier is under a few kT, and an error of 0.1 eV is 0.75 decades at 400 °C. The activation energy and D₀ are those of the tangent to ln D against 1/kT. The permeability is the interstitials' steady flux times a film's thickness, with 1 bar of each named gas on one side and no guest on the other. It assumes a dilute solution, surfaces in equilibrium with the gases, and that no compound of the guest forms, so under a reactive gas it's only a coefficient, to be scaled down to the guest's real activity. A relaxation volume is the defect's swelling of the crystal at a fixed shape: the rise in the cell's pressure times its volume, over the bulk modulus for an even scaling of the perfect crystal. A free crystal's can differ much where the crystal is anisotropic or its atoms shift under pressure, and a small one even in sign. The strain energy is roughly what the even swelling would release, and hasn't been taken off.", "known_errors": "We found no sound measurement for this sort of guest and host, so these values are unchecked. In tests, a still finer mesh moved barriers by up to 0.04 eV (3%) in eight cases, harder datasets at 600 eV by up to 0.01 eV (1%) in six, and a self-consistent density by as much in five. The fine mesh's own correction can be 0.2 eV (about 10%), so the path that the coarse one chose may not be quite the lowest. The cell's size wasn't tested. Relaxation volumes come from the coarse mesh, and were up to 12% off for five interstitials, and probably about 20% for copper's vacancy, though one doubtful test gave 50%. A hop that seemed to lie well under the highest had only one single point, which can miss its top.", "doubts": ["Some of these results are doubtful; see the notes after them."], "host": {"name": "WSi₂", "structure": "tetragonal MoSi₂ type", "space_group": "I4/mmm (139)", "r²SCAN lattice constants, Å": [3.213, 3.213, 7.805], "r²SCAN bulk modulus, under a uniform stretch with no relaxation, GPa": 238, "supercell": "192 sites, about 15 Å or more from their images", "formation energy, eV per atom": {"r²SCAN": -0.3, "r²SCAN+rVV10": -0.33, "PBEsol": -0.45, "RPBE": -0.31}, "r²SCAN mean Bader charges, e": {"W": 0.08, "Si": -0.04}}, "traps": "In r²SCAN, the Si vacancy binds this guest by 8.09 eV. In r²SCAN, the W vacancy binds this guest by 4.42 eV. With vacancies in equilibrium, r²SCAN has at most about 10^-46 of the guests as interstitials at 400 °C. So a measured diffusivity would be that much lower, unless the guest moves faster with vacancies, which wasn't calculated. Such traps lower the effective diffusivity, but not the steady permeation by interstitials.", "values": {"migration barrier along [0 0 1], eV": {"static": {"r²SCAN": 1.2, "r²SCAN+rVV10": 1.24, "PBEsol": 1.08, "RPBE": 0.96}, "with zero-point energies": {"r²SCAN": 1.18, "r²SCAN+rVV10": 1.22, "PBEsol": 1.05, "RPBE": 0.94}}, "migration barrier in all three dimensions, eV": {"static": {"r²SCAN": 1.49, "r²SCAN+rVV10": 1.53, "PBEsol": 1.29, "RPBE": 1.15}, "with zero-point energies": {"r²SCAN": 1.48, "r²SCAN+rVV10": 1.52, "PBEsol": 1.28, "RPBE": 1.14}}, "agreement": "r²SCAN, r²SCAN+rVV10, PBEsol and RPBE put the lowest static barrier from 0.96 to 1.24 eV, a spread of 23% of r²SCAN's value.", "diffusivity in the fastest direction": {"direction, in r²SCAN at 400 °C": "along [0 0 1]", "log₁₀ D, with D in m²/s": {"100 °C": {"r²SCAN": -22.3, "r²SCAN+rVV10": -22.8, "PBEsol": -20.6, "RPBE": -19.1}, "400 °C": {"r²SCAN": -15.1, "r²SCAN+rVV10": -15.4, "PBEsol": -14.1, "RPBE": -13.3}, "800 °C": {"r²SCAN": -11.6, "r²SCAN+rVV10": -11.8, "PBEsol": -11.1, "RPBE": -10.5}}, "activation energy at 400 °C, eV": {"r²SCAN": 1.21, "r²SCAN+rVV10": 1.25, "PBEsol": 1.08, "RPBE": 0.97}, "log₁₀ D₀ at 400 °C, with D₀ in m²/s": {"r²SCAN": -6.0, "r²SCAN+rVV10": -6.0, "PBEsol": -6.0, "RPBE": -6.0}}, "diffusivity in the slowest direction": {"direction, in r²SCAN at 400 °C": "within the (0 0 1) plane", "log₁₀ D, with D in m²/s": {"100 °C": {"r²SCAN": -26.8, "r²SCAN+rVV10": -27.3, "PBEsol": -24.1, "RPBE": -22.3}, "400 °C": {"r²SCAN": -17.7, "r²SCAN+rVV10": -18.0, "PBEsol": -16.4, "RPBE": -15.3}, "800 °C": {"r²SCAN": -13.5, "r²SCAN+rVV10": -13.7, "PBEsol": -12.7, "RPBE": -12.1}}, "activation energy at 400 °C, eV": {"r²SCAN": 1.51, "r²SCAN+rVV10": 1.55, "PBEsol": 1.29, "RPBE": 1.15}, "log₁₀ D₀ at 400 °C, with D₀ in m²/s": {"r²SCAN": -6.4, "r²SCAN+rVV10": -6.4, "PBEsol": -6.7, "RPBE": -6.7}}, "log₁₀ of the permeability in the fastest direction, in atoms m⁻¹ s⁻¹": {"under P₂": {"100 °C": {"r²SCAN": -75.0, "r²SCAN+rVV10": -73.7, "PBEsol": -67.3, "RPBE": -70.8}, "400 °C": {"r²SCAN": -33.4, "r²SCAN+rVV10": -32.7, "PBEsol": -29.2, "RPBE": -31.1}, "800 °C": {"r²SCAN": -14.1, "r²SCAN+rVV10": -13.6, "PBEsol": -11.4, "RPBE": -12.6}}, "under PH₃ and H₂": {"100 °C": {"r²SCAN": -81.3, "r²SCAN+rVV10": -80.0, "PBEsol": -75.0, "RPBE": -75.0}, "400 °C": {"r²SCAN": -34.5, "r²SCAN+rVV10": -33.8, "PBEsol": -31.0, "RPBE": -31.0}, "800 °C": {"r²SCAN": -12.6, "r²SCAN+rVV10": -12.2, "PBEsol": -10.5, "RPBE": -10.4}}}}, "the lowest form, in r²SCAN": {"form": "The guest lies 0.73 Å from the nearest site, which is one of Si. Site with no atom of its own within 0.7 Å: Si (0.7 Å from the guest). An atom of Si (2.1 Å from the guest) lies off the sites, or shares one.", "guest's nearest atoms' distances, Å": {"Si": [2.07, 2.32, 2.32, 2.64], "W": [2.36, 2.36, 2.53]}, "guest's Bader charge, e": -1.5, "guest's Bader volume, Å³": 14.8, "quanta of the guest's vibrations, meV": [44, 50, 64], "relaxation volume, Å³": 19.2, "strain energy of the fixed cell, eV": 0.11, "atoms around the guest (x y z from it, Å)": "Si 0.00 -2.05 0.27; Si 1.70 0.99 1.22; Si -1.70 0.99 1.22; W 1.62 0.91 -1.45; W -1.62 0.91 -1.45; W 0.00 -0.64 2.44; Si 0.00 2.63 -0.15; Si 0.00 -0.76 -2.72; W 1.67 -2.38 -1.49; W -1.67 -2.38 -1.49; Si 1.97 -2.36 1.21; Si -1.97 -2.36 1.21; Si 3.24 -0.68 -0.19; Si -3.24 -0.68 -0.19"}, "the highest saddle for travel along [0 0 1], in r²SCAN": {"on a hop in which": "the guest moves 1.43 Å", "form": "The guest lies 1.48 Å from the nearest site, which is one of Si.", "guest's nearest atoms' distances, Å": {"Si": [2.1, 2.1], "W": [2.2, 2.2]}, "guest's Bader charge, e": -1.35, "guest's Bader volume, Å³": 14.8, "quanta of the guest's vibrations across the path, meV": [49, 65], "relaxation volume, Å³": 24.9, "strain energy of the fixed cell, eV": 0.18, "atoms around the guest (x y z from it, Å)": "Si 1.31 0.00 1.64; Si 1.31 0.00 -1.64; W -1.00 -1.96 0.00; W -1.00 1.96 0.00; Si -2.43 0.00 -1.28; Si -2.43 0.00 1.28; W 2.34 1.65 0.00; W 2.34 -1.65 0.00; Si -0.89 -1.65 2.60; Si -0.89 1.65 2.60; Si -0.89 -1.65 -2.60; Si -0.89 1.65 -2.60"}, "the highest saddle for travel in all three dimensions, in r²SCAN": {"on a hop in which": "the guest moves 2.1 Å", "form": "The guest lies 1.48 Å from the nearest site, which is one of Si.", "guest's nearest atoms' distances, Å": {"Si": [2.04, 2.04], "W": [2.14, 2.47, 2.47]}, "guest's Bader charge, e": -1.57, "guest's Bader volume, Å³": 15.1, "quanta of the guest's vibrations across the path, meV": [57, 80], "relaxation volume, Å³": 25.3, "strain energy of the fixed cell, eV": 0.18, "atoms around the guest (x y z from it, Å)": "Si 0.72 -1.04 -1.60; Si 1.04 -0.72 1.60; W -1.51 1.51 0.00; W 2.23 1.06 0.03; W -1.06 -2.23 -0.03; Si 0.47 2.69 -1.28; Si -2.69 -0.47 1.28; Si 0.46 2.70 1.29; Si -2.70 -0.46 -1.29; Si -1.15 1.15 2.59; Si -1.15 1.15 -2.59; W 2.24 -2.24 0.00"}, "path": {"about": "These hops can be repeated without end, with any steps between forms that differ by under 0.35 Å, which are taken to have no barrier and aren't listed. Energies here are r²SCAN's with the quicker settings, which can be 0.1 eV or more off, over form A, which is the lowest. A form with no energy wasn't fully relaxed in DFT, and its shape may be a learned potential's. A is in none of these hops, so the barrier includes their forms' height over it, and reaching them from A may cost more.", "forms": {"A": {"energy, eV": 0.0, "form": "The guest lies 0.73 Å from the nearest site, which is one of Si. Site with no atom of its own within 0.7 Å: Si (0.7 Å from the guest). An atom of Si (2.1 Å from the guest) lies off the sites, or shares one.", "guest's nearest atoms' distances, Å": {"Si": [2.07, 2.32, 2.32, 2.64], "W": [2.36, 2.36, 2.53]}}, "B": {"energy, eV": null, "form": "The guest is on a site of Si, 0.58 Å from its centre. An atom of Si (2.1 Å from the guest) lies off the sites, or shares one.", "guest's nearest atoms' distances, Å": {"Si": [2.15, 2.41, 2.41, 2.73, 2.74], "W": [2.35, 2.35, 2.57]}}, "C": {"energy, eV": 0.24, "form": "The guest lies 1.74 Å from the nearest site, which is one of Si.", "guest's nearest atoms' distances, Å": {"Si": [2.17, 2.17, 2.17, 2.17], "W": [2.51, 2.51, 2.51, 2.51]}}, "D": {"energy, eV": null, "form": "The guest lies 1.23 Å from the nearest site, which is one of Si. Site with no atom of its own within 0.7 Å: Si (1.2 Å from the guest). An atom of Si (2.1 Å from the guest) lies off the sites, or shares one.", "guest's nearest atoms' distances, Å": {"Si": [2.06, 2.34, 2.37, 2.64, 2.64], "W": [2.18, 2.18]}}}, "hops": [{"from": "B", "to": "C", "top, eV": null, "note": "No saddle was shown to join these forms. The path is a learned potential's or a straight one, which DFT checked only by single points."}, {"from": "C", "to": "D", "top, eV": null, "note": "No saddle was shown to join these forms. The path is a learned potential's or a straight one, which DFT checked only by single points."}, {"from": "D", "to": "D", "in which": "the guest moves 1.43 Å", "top, eV": 1.23}, {"from": "D", "to": "C", "top, eV": null, "note": "No saddle was shown to join these forms. The path is a learned potential's or a straight one, which DFT checked only by single points."}, {"from": "C", "to": "B", "top, eV": null, "note": "No saddle was shown to join these forms. The path is a learned potential's or a straight one, which DFT checked only by single points."}]}, "notes_on_the_results": {"doubts": ["Vacancies' energies converge slowly with the cell's size in MoSi₂ and WSi₂. "]}, "run_times": ["a perfect crystal, relaxed in r²SCAN in VASP, 4 runs (1 to 3 atoms): 74 to 657 s each on 32 vCPUs (AMD EPYC, Intel Xeon).", "a perfect crystal, relaxed in PBEsol in VASP, 3 runs (1 to 3 atoms): 35 to 256 s each on 32 vCPUs (AMD EPYC).", "a perfect crystal, relaxed in RPBE in VASP, 3 runs (1 to 3 atoms): 33 to 394 s each on 32 vCPUs (AMD EPYC, Intel Xeon).", "a perfect crystal, relaxed in r²SCAN+rVV10 in VASP, 3 runs (1 to 3 atoms): 73 to 430 s each on 32 vCPUs (AMD EPYC).", "a reference gas, relaxed in r²SCAN in VASP, with its vibrations, 3 runs (2 to 4 atoms): 186 to 377 s each on 16 vCPUs (AMD EPYC).", "a reference gas, relaxed in PBEsol in VASP, with its vibrations, 3 runs (2 to 4 atoms): 65 to 195 s each on 16 vCPUs (AMD EPYC, Intel Xeon).", "a reference gas, relaxed in RPBE in VASP, with its vibrations, 3 runs (2 to 4 atoms): 90 to 153 s each on 16 vCPUs (AMD EPYC).", "a reference gas, relaxed in r²SCAN+rVV10 in VASP, with its vibrations, 3 runs (2 to 4 atoms): 446 to 859 s each on 16 vCPUs (AMD EPYC).", "single points in r²SCAN and r²SCAN+rVV10 in VASP, with Bader charges by critic2, and r²SCAN's levels on the fine mesh, 6 runs (192 to 193 atoms): 5,962 to 11,455 s each on 32 vCPUs (AMD EPYC, Intel Xeon).", "a PBEsol single point in VASP, on the coarse mesh, 6 runs (192 to 193 atoms): 1,215 to 2,474 s each on 16 vCPUs (AMD EPYC, Intel Xeon).", "a RPBE single point in VASP, on the coarse mesh, 6 runs (192 to 193 atoms): 1,875 to 4,770 s each on 16 vCPUs (AMD EPYC, Intel Xeon).", "a search for forms and paths with the learned potential PET-OMat-S 1.0, which only proposes structures (193 atoms): 1,052 s on 8 vCPUs (AMD EPYC).", "a search for forms and paths with the learned potential PET-MAD-S 1.6, which only proposes structures (193 atoms): 1,409 s on 8 vCPUs (AMD EPYC).", "the choice of the next runs, with any further paths from the learned potential PET-OMat-S 1.0, 7 runs: 2 to 274 s each on 4 vCPUs (AMD EPYC).", "a r²SCAN single point in VASP, to screen a proposed structure, 25 runs (193 atoms): 1,145 to 3,724 s each on 16 vCPUs (AMD EPYC, Intel Xeon).", "a r²SCAN relaxation in VASP, with the guest's force constants, 2 runs (193 atoms): 5,732 to 6,831 s each on 32 vCPUs (AMD EPYC, Intel Xeon).", "a r²SCAN search for a saddle in VASP, with the guest's force constants and a descent to its ends, 5 runs (193 atoms): 4,344 to 19,809 s each on 32 vCPUs (AMD EPYC, Intel Xeon).", "PBEsol single points in VASP, with and without spin, 2 runs (193 atoms): 3,402 to 3,761 s each on 16 vCPUs (AMD EPYC, Intel Xeon)."]}